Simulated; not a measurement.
{"formula": "Y2Pd6Si", "space_group": "R-3m", "property": "orbital make-up of the electronic states", "method": {"name": "r²SCAN, with Löwdin's projections of the states", "program": "our DFT code", "known_error": "In our tests on 61 crystals, our DFT code and VASP agreed within 0.05 eV on a centre and 1 point on a share nine times in ten, but another choice of orbitals often changes a share by 10 to 60% of itself, and typically moves a centre by 0.1 eV, or by 0.3 for an early metal's d and 0.7 for a metal's p."}, "notes": ["Our DFT code projects the states on free atoms' orbitals, made orthogonal by Löwdin's method, and our own script averages over energy, so counts and shares are approximate.", "A shell's centre is the mean energy of the middle 80% of its filled states, over all its element's atoms, and its marks are the means around their 10% and 90% points. Its count includes its share of the bonds, so a formally empty shell has one too.", "Energies are from the Fermi level, and states are counted down to −12 eV, or −17 for Y 4d and Si 3p. A shell may have gaps between its marks, so its centre is a mean and needn't be a level. Weight in a distant band can pull a mark far out, and the centre too.", "Densities of states are of both spins, and are converged to about 5%, except beside narrow peaks and in dips. Those at the Fermi level are averaged over about 0.1 eV, so beside a steep edge they take in its tail.", "The rest of the states lies in shells that aren't named, such as most elements' outer s, or in no orbital, as between the atoms. Most metals' empty p shells aren't projected on, so their neighbours' counts and shares take in part of that weight.", "The d shell of Y is wide enough to take in part of the neighbours' states, so its weight in the filled states and at the Fermi level can be too high."], "caution": "The crystal's structure or ground state is in some doubt; see the notes after the results.", "values": {"filled_shells": {"Y 4d": {"electrons_per_atom": 1.8, "centre_eV": -3.17, "lower_mark_eV": -5.4, "upper_mark_eV": -0.6}, "Pd 4d": {"electrons_per_atom": 9.3, "centre_eV": -3.54, "lower_mark_eV": -5.1, "upper_mark_eV": -2.0}, "Si 3p": {"electrons_per_atom": 2.8, "centre_eV": -4.37, "lower_mark_eV": -6.2, "upper_mark_eV": -0.9}}, "states_at_the_fermi_level_per_eV_per_atom": 0.31, "mean_states_per_eV_per_atom_in_ranges_from_the_fermi_level": {"−1.5 to 0 eV": 0.32, "−0.3 to 0 eV": 0.3, "0 to 0.3 eV": 0.36, "0 to 1.5 eV": 0.51}, "shares_at_the_fermi_level_percent": {"Y 4d": 30, "Pd 4d": 26, "Si 3p": 12, "the rest": 32}, "states_at_the_fermi_level_per_eV_per_atom_of_its_element": {"Y 4d": 0.42, "Pd 4d": 0.12, "Si 3p": 0.34}}, "structure": {"cell": {"a": 5.687, "c": 16.826}, "sites": [["Y", "6c", 0, 0, 0.2711], ["Pd", "18h", 0.1641, 0.8359, 0.5666], ["Si", "3a", 0, 0, 0]], "relaxed_in": "r²SCAN", "starting_structure": "a guess, made by putting other elements into another crystal's structure, and relaxing or resizing it with learned potentials"}, "ground_state": {"method": "r²SCAN", "program": "our DFT code", "energy_above_hull_meV_per_atom": 22, "magnetic_order": "none"}, "notes_on_the_results": {"notes": ["Within 1.5 eV of the Fermi level the density of states, per eV and atom and averaged over about 0.1 eV, is highest (0.78) at the lower end of that range. Within 1.5 eV of the Fermi level it is lowest (0.23) at −1.00 eV.", "The remaining notes are on the crystal's structure and ground state.", "Learned potentials relaxed some other structures of this formula and put them higher, and DFT didn't calculate them, so one may still be lower."]}, "run_times": {"this_property": ["Our DFT code, r²SCAN single point with density of states (9 atoms, 8×8×8 k-mesh, 14×14×14 k-mesh for the density of states): 15 s on 16 vCPUs (AMD EPYC)."]}}